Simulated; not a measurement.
{"formula": "Zr5Te8", "space_group": "C2/m", "property": "Bader charges", "method": {"name": "r²SCAN+rVV10, with Bader's analysis of the density", "program": "our DFT code", "known_error": "In our tests on over 100 crystals, our DFT code's and VASP's mean charges of an element differed by 0.01 e in the median, and by about 0.3 e at most, in perchlorates, where our DFT code's match a calculation with all the electrons."}, "notes": ["Sites are numbered by element in the order of the structure's list, and are given only where an element's atoms differ by 0.05 e or more.", "A Bader charge is not an oxidation state: in a salt it's usually smaller, and in an alloy it also counts how the atoms share the space.", "Our own script averages the atoms' charges, and gives any maximum of the density on a bond between two like atoms of a non-metal or metalloid to those atoms.", "Electrons between the atoms, as in an electride, count as an atom's unless the density has a maximum there.", "The values leave out spin–orbit coupling."], "values": {"mean_charges_e": {"Zr": 1.61, "Te": -1.01}, "charges_of_unlike_sites_e": {"Zr1": 1.53, "Zr2": 1.67, "Zr3": 1.59, "Te1": -1.03, "Te2": -0.94, "Te3": -1.03}, "mean_basin_volumes_Å3": {"Zr": 15.6, "Te": 37.5}}, "structure": {"cell": {"a": 13.466, "b": 8.057, "c": 9.659, "beta": 133.83}, "sites": [["Zr", "2a", 0, 0, 0], ["Zr", "4h", 0, 0.2675, 0.5], ["Zr", "4i", 0.2503, 0, 0.0132], ["Te", "4i", 0.0475, 0, 0.3413], ["Te", "4i", 0.4513, 0, 0.6706], ["Te", "8j", 0.2037, 0.2603, 0.1726]], "relaxed_in": "r²SCAN+rVV10", "starting_structure": "a guess, made by putting other elements into another crystal's structure, and relaxing or resizing it with learned potentials"}, "ground_state": {"method": "r²SCAN+rVV10", "program": "our DFT code", "energy_above_hull_meV_per_atom": 0, "magnetic_order": "none"}, "run_times": {"this_property": ["Our DFT code, r²SCAN+rVV10 single point with Bader charges (13 atoms, 240 k-points): 27 s on 16 vCPUs (AMD EPYC)."]}}